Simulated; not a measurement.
{"film": "amorphous InGaZnO₄ (cooled at 270 K/ps)", "defect": "one added F", "series": "Added F atoms in amorphous InGaZnO₄ (cooled at 270 K/ps), from site to site", "method": "Plane-wave PAW DFT in our DFT code, at the one k-point (¼, ¼, ¼) and at the film's own fixed lattice. r²SCAN found the structures, with the middle of a smooth cutoff at 330 eV in the searches and then at 540 eV. HSE06, DD-PBE0 and HISS are single points at those structures, at 510 eV. DD-PBE0 has 1/ε∞ = 0.279 of exact exchange, by the film's calculated ε∞, and HISS is a double range-separated hybrid. An even number of electrons was relaxed without spin, and then tested for a lower magnetic state in r²SCAN, but not in the hybrids. \"HSE06, relaxed\" is no single point, but has each structure converged again in HSE06. At each charge DFT relaxed starting structures about the site. Where a first round of those gave a form of the wanted sort, with an even number of electrons, a learned potential proposed more. The lowest form of that sort was taken, which needn't be the lowest in the cell. Where hops were searched, it then settled, step by step, into any lower minimum that it reaches with its charge kept, either over less than 0.2 eV or, if that minimum is no hop away, by a way no higher than its lowest hop. The film wasn't annealed about it. Only the ion F⁻ was searched, between the film's atoms or in the place of an O that it pushes out. The first starts lay within about 3.5 Å of the chosen O, and were followed wherever they relaxed to. A hop moves the defect by over 1.5 Å, or changes which anions are bonded to each other. It keeps its charge all the way, and in r²SCAN has a barrier back of at least 0.15 eV. Ways on which the charge leaves for a band weren't aimed at, and don't count. A move of under 2.5 Å counts only if the ion both loses a metal and gains one. Changing places with an O was hardly searched. A hop may only cross the void that it's in, and leaving that can take several times as much, so the lowest doesn't show how mobile it is. A hop's barrier is r²SCAN's highest saddle over the start, with no zero-point energy or correction for images. Where it has several, those within 0.1 eV of that one were tested too, and some lower ones, as where its prefactor is large. Its rate adds the waiting time over any of them that lengthens the wait by a quarter or more in some method. An untested one may still be the slowest. A rate is along that one way, and counts no time in any minimum but the start. A hop's end may fall further. A single hop may be undone, so these aren't the activation energies of diffusion. Climbing-image nudged elastic bands (NEBs) ran towards the likeliest neighbouring minima. A saddle was sought at each hump, and any that converged was relaxed down both sides, until saddles, or NEBs with no hump, joined the two ends, or a few rounds had run. The lowest hops found are given, with each sort of end in turn. Rates are from harmonic transition-state theory with quantum modes and no thermal expansion, times Skodje and Truhlar's tunnelling factor for a parabolic barrier. A prefactor is one saddle's rate divided by exp(−barrier/kT), so it includes the zero-point energy, which the barrier leaves out. Every method's rate has r²SCAN's prefactor, in which any other mode within 15 cm⁻¹ of zero counts as 15. The modes are the whole cell's, at the lower cutoff. Structures and charges are r²SCAN's. A way that was still unjoined after a few rounds of NEBs was dropped, unless those put it under every joined hop, in which case more were run. In, Ga and Zn count as bonded to O, F or N within 2.65, 2.35 and 2.5 Å, and to Cl within 0.35 more. Two anions are bonded within 2.1 Å, or 2.3 with Cl. A metal's count of O leaves out an added O₂. Its bond to O is broken or made if it passes that length by 0.15 Å on both sides.", "film's_making": "The film is modelled by 8 cubic, periodic and stoichiometric cells of 168 atoms, with no surface and no hydrogen of their own. A learned potential cooled each from a melt, at 270 K/ps from 1,900 to 700 K, at no pressure. r²SCAN relaxed the cells to zero pressure, though a cube keeps a shear stress of about 1 GPa, and aged them: it put a vacancy (neutral, and +2) or a proton at each O, or a hydride beside each metal atom, relaxed, undid that and relaxed again, and kept any form that was over 0.04 eV lower with no O–O or metal–metal bond. A wider search can still find lower ones. A sputtered or ALD film isn't made so, and its structure may differ.", "known_errors": "At 14 sites of seven such defects in two compositions, r²SCAN's search was repeated with about twice the starts and paths. Two, of F and Cl in an O's place, found lower starts and hadn't ended. Of the others' 14 lowest barriers, eight stayed within 0.05 eV, and six fell, by 3 to 23%, so a lower hop is often missed. Converged again in cells four times as large, in r²SCAN at the lower cutoff, 13 barriers moved by 0.06 eV (root mean square; 4% of their mean), and one of them by about 20%. Another, which moves 26 atoms, didn't converge there. At the same structures, 94 r²SCAN barriers, none of them O₂'s, differed in VASP by 0.05 eV (root mean square; 4% of their mean), and the oxide ion's by 9%. Against the RPA at the same structures, 131 barriers of F, Cl, N₂ and the oxide ion differed by 8% in r²SCAN, 4% in HSE06, 5% in DD-PBE0 and 14% in HISS (root mean squares, over their mean of 1.3 eV). These defects' prefactors weren't tested, and nor was the harmonic approximation.", "lab_check": "We know of no measured barrier or rate that is surely this defect's, so these values are unchecked.", "cell": {"atoms": "In24 Ga24 Zn24 O96", "side_Å": 13.06, "film's_density_g/cm³": 5.75}, "site": "cell 1, site 118, an O that was chosen at random, apart from its cell's others", "charges": [{"charge": "−1", "start": {"it_is": "a fluoride ion", "its_anions": [{"atom": "F", "its_metals_(and_how_many_O_each_has)": "In at 2.09 Å (5 O), In at 2.26 Å (5 O)", "Bader_charge_e": -0.79}]}, "search": "42 relaxations at neighbouring places, 43 NEBs and 46 saddles, some of which may be the same", "hops": [{"hop": "F moves to another place", "its_move_Å": 3.41, "its_metals": {"kept": "none", "lost": "In2", "gained": "InZn"}, "saddles_on_the_way": 2, "film's_change": {"furthest_move": "F by 3.41 Å", "move_over_0.5_Å": "1 F, 1 Zn and 1 O", "bonds_broken": "2 Zn–O"}, "saddle": {"its_unstable_mode_moves_most": "F", "its_anions": [{"atom": "F", "its_metals_(and_how_many_O_each_has)": "Zn at 1.97 Å (3 O), In at 2.38 Å (6 O)", "Bader_charge_e": -0.8}], "atoms_within_3.5_Å_of_the_moving_F_xyz": "F 0.00 0.00 0.00; Zn 1.94 -0.01 -0.34; In -0.89 -0.53 -2.15; O 1.36 -0.17 -2.14; O -2.39 0.62 -0.93; O -2.21 -0.85 1.85; O 2.90 -0.54 1.23; In -1.52 2.57 -1.16; Ga -3.23 -0.16 0.48; O -0.68 1.59 -2.84; O 0.19 3.38 -0.19; O 2.91 1.84 0.07", "imaginary_wavenumber_cm⁻¹": 86}, "end": {"it_is": "a fluoride ion", "its_anions": [{"atom": "F", "its_metals_(and_how_many_O_each_has)": "Zn at 1.96 Å (3 O), In at 2.18 Å (6 O)", "Bader_charge_e": -0.78}]}, "end_over_the_start_eV": {"r²SCAN": 0.84, "HSE06": 0.75, "DD-PBE0": 0.74, "HISS": 0.68, "HSE06, relaxed": 0.75}, "barrier_eV": {"r²SCAN": 1.37, "HSE06": 1.38, "DD-PBE0": 1.41, "HISS": 1.5, "HSE06, relaxed": 1.38}, "barrier's_range_across_methods": {"eV": 0.13, "percent_of_their_mean": 9}, "zero-point_change_eV": -0.02, "rates": {"100 °C": {"prefactor_THz": 7.1, "log10_of_the_rate_per_second": {"r²SCAN": -5.7, "HSE06": -5.8, "DD-PBE0": -6.1, "HISS": -7.4, "HSE06, relaxed": -5.8}, "range_in_decades": 1.7}, "250 °C": {"prefactor_THz": 6.8, "log10_of_the_rate_per_second": {"r²SCAN": -0.4, "HSE06": -0.5, "DD-PBE0": -0.7, "HISS": -1.6, "HSE06, relaxed": -0.5}, "range_in_decades": 1.2}, "400 °C": {"prefactor_THz": 6.7, "log10_of_the_rate_per_second": {"r²SCAN": 2.5, "HSE06": 2.5, "DD-PBE0": 2.3, "HISS": 1.6, "HSE06, relaxed": 2.5}, "range_in_decades": 0.9}}}, {"hop": "F moves to another place", "its_move_Å": 5.57, "its_metals": {"kept": "none", "lost": "In2", "gained": "GaZn2"}, "saddles_on_the_way": 2, "film's_change": {"furthest_move": "F by 5.57 Å", "move_over_0.5_Å": "1 F, 2 O, 1 In and 1 Zn", "bonds_broken": "1 In–O and 1 Zn–O", "bonds_made": "1 In–O"}, "saddle": {"its_unstable_mode_moves_most": "F", "its_anions": [{"atom": "F", "its_metals_(and_how_many_O_each_has)": "Zn at 2.00 Å (3 O)", "Bader_charge_e": -0.82}], "atoms_within_3.5_Å_of_the_moving_F_xyz": "F 0.00 0.00 0.00; Zn 1.49 1.30 -0.31; O 0.70 1.50 -2.01; In -1.43 0.91 -2.10; O -1.62 -1.30 -2.07; O 2.38 1.07 1.35; O 0.13 -2.87 -0.72; Ga 1.41 -2.69 0.60; Zn -1.89 -2.46 -0.46; Ga 1.81 -0.14 2.63; O 1.83 -1.86 2.15; O -2.75 0.62 1.94; O -2.69 2.02 -0.70; Ga -0.09 -2.40 -2.50", "imaginary_wavenumber_cm⁻¹": 118}, "end": {"it_is": "a fluoride ion", "its_anions": [{"atom": "F", "its_metals_(and_how_many_O_each_has)": "Ga at 2.00 Å (4 O), Zn at 2.16 Å (3 O), Zn at 2.25 Å (4 O)", "Bader_charge_e": -0.81}]}, "end_over_the_start_eV": {"r²SCAN": 0.25, "HSE06": 0.19, "DD-PBE0": 0.17, "HISS": 0.12, "HSE06, relaxed": 0.19}, "barrier_eV": {"r²SCAN": 1.38, "HSE06": 1.3, "DD-PBE0": 1.31, "HSE06, relaxed": 1.3}, "barrier's_range_across_methods": {"eV": 0.08, "percent_of_their_mean": 6}, "zero-point_change_eV": 0.0, "other_saddles_that_slow_it": [{"over_r²SCAN's_highest_eV": {"r²SCAN": -0.01, "HSE06": 0.08, "DD-PBE0": 0.09, "HISS": 0.18}, "imaginary_wavenumber_cm⁻¹": 86, "zero-point_change_eV": -0.02, "prefactor_THz": {"100 °C": 7.1, "250 °C": 6.8, "400 °C": 6.7}}], "rates": {"100 °C": {"prefactor_THz": 13.0, "log10_of_the_rate_per_second": {"r²SCAN": -5.9, "HSE06": -5.9, "DD-PBE0": -6.2, "HISS": -7.4, "HSE06, relaxed": -5.8}, "range_in_decades": 1.6}, "250 °C": {"prefactor_THz": 15.0, "log10_of_the_rate_per_second": {"r²SCAN": -0.6, "HSE06": -0.5, "DD-PBE0": -0.7, "HISS": -1.6, "HSE06, relaxed": -0.5}, "range_in_decades": 1.1}, "400 °C": {"prefactor_THz": 16.0, "log10_of_the_rate_per_second": {"r²SCAN": 2.4, "HSE06": 2.4, "DD-PBE0": 2.3, "HISS": 1.6, "HSE06, relaxed": 2.4}, "range_in_decades": 0.8}}, "notes": ["Its rates count the other saddle given too, while the barrier and the prefactor beside them are those of r²SCAN's highest alone. A height over it is from single points at both saddles, as the search left them, with spin tested only at a narrow gap. Relaxed HSE06 takes HSE06's."]}], "barriers_of_the_other_hops_that_were_found,_in_r²SCAN_at_the_lower_cutoff_eV": [1.66, 1.71, 1.84, 1.89, 2.97], "notes": ["While its hops were searched, it settled 0.45 eV under the first search's lowest form, in r²SCAN, and they start from there."]}], "note_on_the_runs": "A run of rough relaxations has up to four, with the time of all and the steps of the longest.", "run_times": ["rough r²SCAN relaxations of a search, in our DFT code, 12 runs (169 atoms): 205 to 2,700 s each on 4 vCPUs (AMD EPYC, Intel Xeon).", "rough r²SCAN bands, with their saddles and descents, in our DFT code, 43 runs (169 atoms): 173 to 5,859 s each on 4 vCPUs (AMD EPYC, Intel Xeon).", "r²SCAN saddle search and single point, in our DFT code, 2 runs (169 atoms): 463 to 482 s each on 8 vCPUs (Intel Xeon).", "single points in HSE06, DD-PBE0, HISS, with the search for lower states, in our DFT code, 4 runs (169 atoms): 42 to 49 s each on one H100.", "HSE06 saddle search and single point, in our DFT code, 2 runs (169 atoms): 31 to 38 s each on one H100.", "r²SCAN relaxation and single point, in our DFT code, 2 runs (169 atoms): 245 to 405 s each on 8 vCPUs (AMD EPYC, Intel Xeon).", "HSE06 relaxation and single point, in our DFT code, 2 runs (169 atoms): 25 to 29 s each on one H100.", "the whole cell's rough r²SCAN force constants, by finite differences, in our DFT code, 4 runs (169 atoms): 205 to 232 s each on one H100.", "single points in r²SCAN, HSE06, DD-PBE0, HISS, with the search for lower states, in our DFT code, 3 runs (169 atoms): 41 to 64 s each on one H100."]}